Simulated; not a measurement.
{"series": "Paramagnetic pairs with an interstitial H in bulk hexagonal BN, at the charge 0", "what_changes": "its partner (a small v is a vacancy)", "about": "These values are gathered from the members' own records, and the series may have further members that aren't given here. A pair of members is compared in the methods that have both. The methods disagree on it if two put it in opposite orders, each by more than any stated margin, and it's otherwise too close to tell if one is within that margin. Signs are counted likewise. A percentage is null where the mean size is within the margin. Agreement between methods doesn't show that they're right.", "quantities": [{"quantity": "the principal hyperfine coupling of ¹¹B, for the shell and along the axis where it's largest in HSE06, in MHz", "methods_and_checks": ["These are calculated by DFT in VASP, in HSE06, a dielectric-dependent PBE0, r²SCAN and PBEsol, all at HSE06's static structure, with no spin–orbit coupling. Even in the hybrids, a small isotropic part can be off by tens of per cent or more for that reason, as each record's tests on radicals show. Each cell has one k-point. For the same spin density a coupling goes as 1/S. Against measured couplings, HSE06's median error in size was 7% for nuclei other than transition-metal guests' own, which passed our check, and 39% for those, which missed it: d³ and d⁵ ions were too small, and the d⁷ and d⁸ ions of Co, Ni and Cu too large."], "members": [{"member": "B_N, S = 1/2", "HSE06": 162.0, "DD-PBE0": 163.0, "r²SCAN": 172.0, "PBEsol": 139.0}, {"member": "N_B, S = 1/2", "HSE06": 17.8, "DD-PBE0": 17.8, "r²SCAN": 19.6, "PBEsol": 17.6}, {"member": "v_B, S = 1", "HSE06": -12.4, "DD-PBE0": -12.4, "r²SCAN": -15.5, "PBEsol": -11.0}], "agreement": {"margin": 1.0, "all methods": {"on_each_member's_sign": {"agree": 3, "disagree": 0}, "on_each_pair's_order": {"agree": 3, "disagree": 0}}, "DD-PBE0 against HSE06": {"on_each_member's_sign": {"agree": 3, "disagree": 0}, "on_each_pair's_order": {"agree": 3, "disagree": 0}, "mean_difference": 0.333, "mean_absolute_difference_as_percent_of_the_mean_size": 0.5, "mean_absolute_difference_in_changes_between_members_as_percent_of_their_mean_size": 0.6}, "r²SCAN against HSE06": {"on_each_member's_sign": {"agree": 3, "disagree": 0}, "on_each_pair's_order": {"agree": 3, "disagree": 0}, "mean_difference": 2.9, "mean_absolute_difference_as_percent_of_the_mean_size": 7.8, "mean_absolute_difference_in_changes_between_members_as_percent_of_their_mean_size": 7.5}, "PBEsol against HSE06": {"on_each_member's_sign": {"agree": 3, "disagree": 0}, "on_each_pair's_order": {"agree": 3, "disagree": 0}, "mean_difference": -7.27, "mean_absolute_difference_as_percent_of_the_mean_size": 12.8, "mean_absolute_difference_in_changes_between_members_as_percent_of_their_mean_size": 14.0}}}, {"quantity": "the principal hyperfine coupling of ¹⁴N, for the shell and along the axis where it's largest in HSE06, in MHz", "methods_and_checks": ["These are calculated by DFT in VASP, in HSE06, a dielectric-dependent PBE0, r²SCAN and PBEsol, all at HSE06's static structure, with no spin–orbit coupling. Even in the hybrids, a small isotropic part can be off by tens of per cent or more for that reason, as each record's tests on radicals show. Each cell has one k-point. For the same spin density a coupling goes as 1/S. Against measured couplings, HSE06's median error in size was 7% for nuclei other than transition-metal guests' own, which passed our check, and 39% for those, which missed it: d³ and d⁵ ions were too small, and the d⁷ and d⁸ ions of Co, Ni and Cu too large."], "members": [{"member": "B_N, S = 1/2", "HSE06": 6.46, "DD-PBE0": 6.45, "r²SCAN": 7.75, "PBEsol": 6.36}, {"member": "N_B, S = 1/2", "HSE06": 123.0, "DD-PBE0": 124.0, "r²SCAN": 143.0, "PBEsol": 93.6}, {"member": "v_B, S = 1", "HSE06": 70.7, "DD-PBE0": 71.0, "r²SCAN": 81.2, "PBEsol": 60.2}], "agreement": {"margin": 1.0, "all methods": {"on_each_member's_sign": {"agree": 3, "disagree": 0}, "on_each_pair's_order": {"agree": 3, "disagree": 0}}, "DD-PBE0 against HSE06": {"on_each_member's_sign": {"agree": 3, "disagree": 0}, "on_each_pair's_order": {"agree": 3, "disagree": 0}, "mean_difference": 0.43, "mean_absolute_difference_as_percent_of_the_mean_size": 0.7, "mean_absolute_difference_in_changes_between_members_as_percent_of_their_mean_size": 0.9}, "r²SCAN against HSE06": {"on_each_member's_sign": {"agree": 3, "disagree": 0}, "on_each_pair's_order": {"agree": 3, "disagree": 0}, "mean_difference": 10.6, "mean_absolute_difference_as_percent_of_the_mean_size": 15.9, "mean_absolute_difference_in_changes_between_members_as_percent_of_their_mean_size": 16.1}, "PBEsol against HSE06": {"on_each_member's_sign": {"agree": 3, "disagree": 0}, "on_each_pair's_order": {"agree": 3, "disagree": 0}, "mean_difference": -13.3, "mean_absolute_difference_as_percent_of_the_mean_size": 20.0, "mean_absolute_difference_in_changes_between_members_as_percent_of_their_mean_size": 25.1}}}]}